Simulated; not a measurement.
{"material": "amorphous Si₉₄Mg₆ oxide", "family": "silicate, aluminate and oxynitride glasses", "design": {"Al": 0, "Mg": 6, "Sr": 0, "La": 0, "Y": 0, "Sc": 0, "Ta": 0, "Ti": 0, "nitrogen": 0}, "nominal_atomic_percent": {"Si": 31.97, "Mg": 2.04, "O": 65.99}, "method": "One small cell of this glass, which a learned potential quenched from the melt. r²SCAN in the DFT code relaxed the atoms without spin, in a cell whose volume the potential had set, and HSE06 was run on the result. A gap lies between a cell's highest filled and lowest empty levels at Γ, so tail and defect states count. The formation energy is from the elements' crystals and O₂ and N₂ molecules, with no correction. The quench is many orders of magnitude faster than any real melt's, and the glass has no hydrogen or pores, so a deposited film may be denser or lighter. This composition may crystallise or unmix when it is really melted.", "check_against_measurements": "None of these values has been checked against measurements.", "atoms_in_the_cell": {"Mg": 2, "O": 52, "Si": 25}, "shows_crystalline_order": false, "formation_energy_ev_per_atom": -2.93, "r2scan_gap_ev": 5.327, "hse06_gap_ev": 6.422, "relaxation": {"converged": true, "steps": 6, "energy_change_ev": -0.068, "largest_force_left_ev_per_angstrom": 0.031}, "structure_from_the_learned_potential": {"cubic_cell_side_angstrom": 10.576, "positions_angstrom": {"Mg": [[6.347, 4.75, 0.855], [8.521, 3.36, 10.131]], "O": [[7.362, 9.017, 0.953], [5.503, 4.507, 4.818], [10.266, 8.821, 7.784], [4.757, 9.727, 5.158], [5.513, 9.231, 2.78], [2.385, 3.949, 9.399], [3.764, 0.444, 9.322], [4.864, 1.858, 4.656], [9.249, 7.791, 5.666], [8.361, 7.449, 9.702], [7.175, 2.958, 0.97], [2.743, 0.385, 4.041], [10.208, 2.023, 6.687], [5.641, 7.228, 4.567], [3.535, 0.872, 6.664], [0.792, 7.23, 3.361], [7.454, 0.651, 2.339], [9.321, 2.821, 2.253], [5.995, 6.75, 8.699], [10.097, 5.368, 5.728], [8.277, 1.826, 8.449], [0.646, 3.524, 4.311], [3.647, 7.338, 9.824], [7.561, 5.004, 9.844], [8.195, 6.077, 7.42], [1.579, 7.366, 0.883], [4.486, 2.758, 8.376], [0.278, 0.675, 8.739], [1.008, 9.588, 2.383], [1.562, 8.998, 9.483], [1.481, 4.316, 6.945], [1.373, 6.341, 8.934], [3.278, 7.944, 3.888], [6.769, 2.692, 6.32], [4.74, 4.865, 10.089], [7.746, 5.794, 4.783], [2.958, 0.286, 1.345], [9.609, 9.632, 10.217], [2.095, 5.645, 4.855], [3.632, 5.632, 7.858], [5.473, 0.231, 0.703], [10.215, 3.233, 9.249], [9.66, 7.873, 1.505], [10.544, 10.125, 5.595], [7.109, 2.826, 3.69], [8.144, 0.445, 6.255], [6.252, 5.633, 2.505], [4.035, 2.475, 0.389], [9.597, 1.451, 4.239], [1.063, 1.649, 2.53], [5.951, 0.675, 7.792], [1.372, 7.975, 5.825]], "Si": [[7.57, 6.294, 8.898], [4.044, 0.827, 0.31], [4.542, 6.213, 9.079], [2.021, 7.504, 9.911], [7.746, 2.273, 2.318], [6.034, 2.978, 4.878], [0.928, 4.665, 5.443], [6.269, 5.789, 4.085], [7.256, 1.422, 7.21], [9.63, 0.853, 5.708], [6.455, 10.073, 1.745], [1.955, 0.313, 2.604], [9.992, 1.991, 8.313], [0.616, 8.056, 2.004], [2.117, 5.055, 8.226], [1.952, 7.219, 4.493], [3.888, 3.471, 9.709], [10.493, 2.44, 3.335], [0.156, 9.685, 9.056], [3.963, 0.573, 5.108], [10.51, 8.642, 6.207], [8.716, 8.46, 0.319], [8.776, 6.251, 5.91], [4.813, 8.508, 4.072], [4.405, 1.158, 8.009]]}}, "structure_relaxed_by_dft": {"cubic_cell_side_angstrom": 10.576, "positions_angstrom": {"Mg": [[6.358, 4.723, 0.872], [8.425, 3.304, 10.024]], "O": [[7.339, 9.02, 0.937], [5.493, 4.498, 4.825], [10.276, 8.757, 7.806], [4.755, 9.717, 5.166], [5.515, 9.239, 2.783], [2.395, 3.97, 9.38], [3.792, 0.441, 9.333], [4.877, 1.833, 4.679], [9.249, 7.802, 5.656], [8.372, 7.409, 9.748], [7.196, 2.935, 0.964], [2.753, 0.375, 4.043], [10.181, 2.019, 6.691], [5.62, 7.215, 4.563], [3.515, 0.856, 6.673], [0.771, 7.272, 3.369], [7.477, 0.645, 2.351], [9.331, 2.82, 2.287], [5.994, 6.789, 8.729], [10.09, 5.377, 5.748], [8.257, 1.792, 8.44], [0.638, 3.529, 4.326], [3.646, 7.326, 9.872], [7.523, 4.978, 9.812], [8.184, 6.11, 7.424], [1.545, 7.38, 0.88], [4.486, 2.74, 8.368], [0.277, 0.654, 8.711], [1.015, 9.621, 2.362], [1.58, 9.012, 9.491], [1.5, 4.35, 6.929], [1.382, 6.363, 8.926], [3.269, 7.964, 3.877], [6.789, 2.684, 6.306], [4.759, 4.86, 10.074], [7.735, 5.801, 4.787], [2.987, 0.302, 1.356], [9.609, 9.625, 10.206], [2.084, 5.66, 4.817], [3.644, 5.661, 7.862], [5.503, 0.288, 0.722], [10.175, 3.199, 9.254], [9.639, 7.917, 1.535], [0.002, 10.114, 5.635], [7.087, 2.831, 3.672], [8.148, 0.424, 6.233], [6.258, 5.62, 2.511], [4.04, 2.493, 0.372], [9.638, 1.406, 4.241], [1.092, 1.68, 2.537], [5.937, 0.655, 7.745], [1.376, 7.954, 5.831]], "Si": [[7.562, 6.297, 8.902], [4.066, 0.85, 0.315], [4.547, 6.227, 9.089], [2.022, 7.513, 9.921], [7.758, 2.269, 2.321], [6.032, 2.974, 4.88], [0.922, 4.692, 5.431], [6.26, 5.777, 4.083], [7.256, 1.397, 7.184], [9.64, 0.831, 5.717], [6.462, 10.086, 1.761], [1.969, 0.33, 2.606], [9.98, 1.971, 8.31], [0.602, 8.088, 2.002], [2.127, 5.084, 8.215], [1.946, 7.236, 4.477], [3.896, 3.485, 9.687], [10.502, 2.434, 3.355], [0.162, 9.668, 9.051], [3.963, 0.561, 5.121], [10.52, 8.618, 6.222], [8.712, 8.472, 0.326], [8.763, 6.271, 5.911], [4.813, 8.508, 4.072], [4.404, 1.142, 8.001]]}}, "run_times": ["a learned potential's quench at 7 K/ps in LAMMPS, 4 melts to a run, 4 runs (400 atoms): 2,700 to 3,580 s each on 4 vCPUs (AMD EPYC, Intel Xeon).", "a learned potential's quench of 6 small cells in LAMMPS (79 atoms): 236 s on 4 vCPUs (AMD EPYC).", "r²SCAN relaxation, 6 runs (79 to 80 atoms): 31 to 127 s each on 16 vCPUs (AMD EPYC, Intel Xeon).", "r²SCAN single point, 6 runs (79 to 80 atoms): 6 to 15 s each on 16 vCPUs (AMD EPYC, Intel Xeon).", "HSE06 single point, 6 runs (79 to 80 atoms): 15 to 91 s each on 16 vCPUs (AMD EPYC, Intel Xeon)."]}